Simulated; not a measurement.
{"material": "Fd-3m Ti₂C(110) on R-3m RbDyS₂(10-14)", "family": "metals on semiconductors and insulators", "design": {"substrate": "RbDyS2", "film": "Ti2C", "fit": 1}, "method": "One abrupt interface between two stoichiometric slabs in vacuum, at 0 K, with the film strained to the substrate. Indices are on the axes of each space group's standard setting. Each crystal was relaxed beforehand in r²SCAN+rVV10 in VASP. The learned potential PET-MAD ranked its faces and endings, and with D3 chose the arrangement, and but for magnetic metals and some other magnets set the film's thinning and inner displacements and each slab's far face, which DFT holds as they are. r²SCAN+rVV10 in our DFT code (PAW, 480 eV, dipole correction) relaxed up to 6 Å on each side of the interface, and the same atoms of each slab alone, for up to three pairs of endings. The values are those of the pair with the highest work of separation less the cost of its two cuts, which is the potential's less what the bare slabs gain in DFT. Band edges are those of the unstrained bulk crystals in HSE06, plus any spin–orbit shift from r²SCAN in VASP, lined up by the atoms' potentials in each slab's middle, and followed to the interface along any field there.", "check_against_measurements": {"summary": "The barriers were compared with published measurements on 249 pairs, whatever face was measured and with a pair's two barriers related by its measured gap, and were 0.45 eV off for electrons and 0.53 for holes (root mean square), with the largest misses on wide gaps. Their differences between two substrates under one metal beat predicting none, though for electrons only narrowly without the gaps of over 5 eV, but those between two metals on one substrate didn't: they were 0.44 eV off against 0.38, though 70% of those measured at 0.2 eV or more had the right sign. The works were compared with those of 62 pairs, mostly from liquid drops on ceramics or glass and then raised by 28% (the median by which the solid metals' calculated surface energies exceed their liquids' measured surface tensions), and were 0.76 J/m² too high on average, most of all on nitrides, SiC and diamond, and their differences were worse than predicting none (1.04 against 0.54 J/m²). The dipole is unchecked. Where two metals' barriers were calculated to differ by 0.65 eV or more, the measured difference was typically a third of that, so a ranking of metals is the calculation's, and may not hold in real contacts. The 25 electron barriers that were calculated at 0.6 eV or less, with 1.5 eV or more for holes, were 0.5 eV too low on average. About a fifth of the library was added after this comparison: most of its magnets, ordered alloys and semimetals, every crystal of over 24 atoms, and those with Pr, Nd or a noble gas. Eleven electron barriers with those metals, seven of them Cr's, were then 0.77 eV off, or 0.43 without Cr on BN, which was 2.2 eV too low. Three more were stopped unfinished.", "properties": {"electron barrier": {"bar": "missed, with an error in a change of substrate of 0.63 eV, against a bar of 0.40 and 1.31 for predicting no change", "least_change_taken_as_resolved": "0.65 eV"}, "hole barrier": {"bar": "missed, with an error in a change of substrate of 0.80 eV, against a bar of 0.40 and 1.71 for predicting no change", "least_change_taken_as_resolved": "0.8 eV"}}, "failed": {"a barrier's change between two metals on one substrate": "an error of 0.44 eV, against a bar of 0.40 and 0.38 for predicting no change", "work of separation": "an error in a change of 1.04 J/m², against a bar of 0.45 and 0.54 for predicting no change"}}, "known_limit": "Against measurements of liquid metals on crystals with a gap, this method's works of separation did worse than predicting no change. They are those of ideal, clean faces, and can be many times the measured ones, above all on diamond, SiC and nitrides. Where our DFT code holds a lanthanide's 4f shell in the core, it uses pslibrary's PAW files with an added f projector. That projector was set by agreement with VASP, so a repeat in VASP isn't wholly independent.", "warnings": ["The 4f electrons of Dy are held in the core, as for a trivalent atom, by pslibrary's PAW files with an added f projector that was set by agreement with VASP.", "Nothing tests how far the two crystals would react in time, or whether this interface could be grown. Other faces, endings or oxygen contents can give very different values."], "substrate": {"formula": "RbDyS2", "space_group": "R-3m", "lattice_lengths_A": [4.041, 4.041, 22.827], "face": "(10-14)", "cells_in_the_ending": 1, "outer_planes_before_relaxing": "RbDyS, S at 0.5 Å, RbDyS at 3.1 Å", "on_the_relaxed_bare_face": "each element's outermost atom lies at a depth of 0.0 Å for Rb, 0.1 Å for S and 0.5 Å for Dy", "hse06_gap_eV": 3.14, "r2scan_rvv10_gap_without_spin_orbit_coupling_eV": 2.6, "spin_orbit_coupling_included": true, "bare_ionisation_energy_eV": 5.16, "bare_electron_affinity_eV": 2.02}, "film": {"formula": "Ti2C", "space_group": "Fd-3m", "lattice_lengths_A": [8.612, 8.612, 8.612], "face": "(110)", "cells_in_the_ending": 1, "outer_planes_before_relaxing": "Ti₂C₂, Ti₄C₂ at 1.5 Å, Ti₄C₂ at 3.0 Å (the cut goes through a plane of Ti₄C₂, and leaves it partly filled, with Ti₂C₂)", "on_the_relaxed_bare_face": "each element's outermost atom lies at a depth of 0.0 Å for C and 0.1 Å for Ti", "note": "The lattice lengths are the unstrained crystal's, and the bare levels the strained film's.", "bare_work_function_eV": 4.11}, "fit": "2 cells of Ti₂C(110) on 3 of RbDyS₂(10-14), with [001] along [20-2-1], in 108.2 Å² and 180 atoms; the film is strained by +3.6% and −0.4% in the plane and −1.3% along its normal", "values": {"electron_barrier_eV": 1.24, "hole_barrier_eV": 1.9, "work_of_separation_J_per_m2": 1.4, "shortest_distance_across_A": 2.37, "interface_dipole_eV": 0.85}, "standard_errors": {"work_of_separation_J_per_m2": 0.01, "electron_barrier_eV": 0.08, "hole_barrier_eV": 0.08, "interface_dipole_eV": 0.02}, "definitions": {"electron_barrier_eV": "The substrate's conduction edge less the Fermi level.", "hole_barrier_eV": "The Fermi level less the substrate's valence edge.", "work_of_separation_J_per_m2": "The energy to part the interface into two relaxed slabs, with the film still strained.", "shortest_distance_across_A": "The shortest distance between an atom of the substrate and one of the film.", "interface_dipole_eV": "How far joining raises the film's levels against the substrate's, from where a common vacuum level puts them.", "standard_errors": "Rough allowances for tied endings, a field in a slab, charge in r²SCAN's bands or a semimetal's gap on the k-mesh. They aren't statistical, and leave out the method's own error."}, "search": ["the learned potential PET-MAD, with D3's dispersion, relaxed 32 placings of 3 pairs of endings, and has a work of separation of 1.54 J/m² for this one", "RbDyS₂ ends, before relaxing and in one cell of its face, in RbDyS, S at 0.5 Å, RbDyS at 3.1 Å", "Ti₂C ends, before relaxing and in one cell of its face, in Ti₂C₂, Ti₄C₂ at 1.5 Å, Ti₄C₂ at 3.0 Å (the cut goes through a plane of Ti₄C₂, and leaves it partly filled, with Ti₂C₂)", "the potential has no spin, and was given Y in place of Dy"], "other_endings": ["in the same DFT with Ti₂C ending in Ti₂C, Ti₄C₂ at 1.5 Å, Ti₄C₂ at 3.0 Å (the cut goes through a plane of Ti₄C₂, and leaves it partly filled, with Ti₂C), which ranks 0.00 J/m² behind: electron barrier 1.07 eV, hole barrier 2.07 eV, dipole +0.80 eV and work of separation 1.42 J/m², with a bare work function of 3.90 eV for Ti₂C and Ti–S nearest across (its joined cell's furthest atom, of Rb, moved 0.32 Å)", "in the same DFT with Ti₂C ending in Ti₂, Ti₄C₂ at 1.5 Å, Ti₄C₂ at 3.0 Å (the cut goes through a plane of Ti₄C₂, and leaves it partly filled, with Ti₂), which ranks 0.13 J/m² behind: electron barrier 0.41 eV, hole barrier 2.73 eV, dipole +1.26 eV and work of separation 1.28 J/m², with a bare work function of 3.69 eV for Ti₂C and Ti–S nearest across (its joined cell's furthest atom, of S, moved 1.52 Å; less sure, for a rearranged joined cell)", "another pair of endings ties with the first, in this ranking or in the potential's alone, so its values could have come first"], "bonding": "shortest distance across 2.37 Å (Ti–S, the film's atom first); contacts within 1.17 times their covalent radii and 0.7 Å of both atoms' shortest: Ti–S 4.6 per nm² at 2.37–2.74 Å, C–Dy 2.8 per nm² at 2.44–2.94 Å, C–Rb 1.8 per nm² at 2.89 Å, Ti–Rb 1.8 per nm² at 3.89 Å", "structure": {"cell_A": [[0.0, 8.926, 0.0], [-12.124, 0.0, 0.0], [0.0, 0.0, 46.08]], "symbols": "S Rb Dy S S Rb Dy S S Rb Dy S S Rb Dy S S Rb Dy S S Rb Dy S S Rb Dy S S Rb Dy S S Rb Dy S S Rb Dy S S Rb Dy S S Rb Dy S S Rb Dy S S Rb Dy S S Rb Dy S S Rb Dy S S Rb Dy S S Rb Dy S S Rb Dy S S Rb Dy S S Rb Dy S Ti Ti Ti Ti Ti Ti C C Ti Ti C C Ti Ti Ti Ti Ti Ti C C Ti Ti C C Ti Ti Ti Ti Ti Ti C C Ti Ti C C Ti Ti Ti Ti Ti Ti C C Ti Ti C C Ti Ti Ti Ti Ti Ti C C Ti Ti C C Ti Ti Ti Ti Ti Ti C C Ti Ti C C Ti Ti Ti Ti Ti Ti C C Ti Ti C C Ti Ti Ti Ti Ti Ti C C Ti Ti C C", "substrate_atoms": 84, "positions_from_the_learned_potential_A": [[-6.06, 0.53, 6.94], [-8.08, 6.78, 6.89], [-8.08, 2.26, 7.37], [-6.06, 4.17, 7.36], [-8.08, 2.36, 10.01], [-6.06, 8.65, 10.11], [-6.06, 4.27, 10.12], [-4.04, 6.1, 10.33], [-6.06, 4.21, 12.9], [-8.08, 1.61, 13.13], [-8.08, 6.07, 13.13], [-6.06, 7.93, 13.35], [-8.08, 6.04, 15.88], [-6.06, 3.44, 16.11], [-6.06, 7.9, 16.11], [-4.04, 0.84, 16.34], [-6.06, 7.87, 18.87], [-8.08, 5.27, 19.09], [-8.08, 0.8, 19.09], [-6.06, 2.67, 19.32], [-8.08, 0.76, 21.91], [-6.08, 7.1, 22.17], [-6.04, 2.62, 22.07], [-4.04, 4.51, 22.42], [-5.94, 2.52, 24.84], [-8.08, 0.18, 25.48], [-8.08, 4.08, 25.08], [-6.22, 6.17, 25.45], [-2.02, 0.53, 6.94], [-4.04, 6.78, 6.89], [-4.04, 2.26, 7.37], [-2.02, 4.17, 7.36], [-4.04, 2.36, 10.01], [-2.02, 8.65, 10.11], [-2.02, 4.27, 10.12], [-0.0, 6.1, 10.33], [-2.02, 4.21, 12.9], [-4.04, 1.61, 13.13], [-4.04, 6.07, 13.13], [-2.02, 7.93, 13.35], [-4.04, 6.04, 15.88], [-2.02, 3.44, 16.11], [-2.02, 7.9, 16.11], [-0.0, 0.84, 16.34], [-2.02, 7.87, 18.87], [-4.04, 5.27, 19.09], [-4.04, 0.8, 19.09], [-2.02, 2.67, 19.32], [-4.04, 0.76, 21.82], [-2.02, 7.09, 21.99], [-2.02, 2.64, 22.04], [-0.0, 4.51, 22.42], [-2.02, 2.43, 24.73], [-4.05, 0.01, 24.96], [-3.9, 4.25, 25.18], [-2.02, 6.39, 25.09], [-10.1, 0.53, 6.94], [-12.12, 6.78, 6.89], [-0.0, 2.26, 7.37], [-10.1, 4.17, 7.36], [-12.12, 2.36, 10.01], [-10.1, 8.65, 10.11], [-10.1, 4.27, 10.12], [-8.08, 6.1, 10.33], [-10.1, 4.21, 12.9], [-12.12, 1.61, 13.13], [-12.12, 6.07, 13.13], [-10.1, 7.93, 13.35], [-12.12, 6.04, 15.88], [-10.1, 3.44, 16.11], [-10.1, 7.9, 16.11], [-8.08, 0.84, 16.34], [-10.1, 7.87, 18.87], [-12.12, 5.27, 19.09], [-12.12, 0.8, 19.09], [-10.1, 2.67, 19.32], [-0.0, 0.76, 21.82], [-10.08, 7.1, 22.17], [-10.12, 2.62, 22.07], [-8.08, 4.47, 22.34], [-10.22, 2.52, 24.83], [-12.11, 0.01, 24.97], [-0.14, 4.25, 25.18], [-9.94, 6.17, 25.45], [-5.04, 1.83, 39.19], [-2.01, 1.95, 39.19], [-3.56, 8.73, 37.82], [-3.5, 3.99, 37.83], [-0.47, 8.73, 37.83], [-0.53, 3.99, 37.82], [-0.5, 1.89, 37.82], [-3.53, 1.9, 37.82], [-2.01, 2.0, 36.35], [-5.04, 1.8, 36.35], [-5.05, 8.57, 36.4], [-2.02, 4.15, 36.4], [-2.02, 6.27, 36.34], [-5.05, 6.45, 36.35], [-0.56, 4.23, 34.89], [-0.46, 8.49, 34.9], [-3.49, 4.23, 34.9], [-3.58, 8.49, 34.89], [-3.54, 6.36, 34.9], [-0.5, 6.36, 34.9], [-5.05, 6.46, 33.45], [-2.02, 6.27, 33.45], [-2.02, 4.13, 33.4], [-11.12, 8.59, 33.4], [-11.12, 1.8, 33.35], [-2.02, 1.99, 33.35], [-3.58, 8.69, 31.92], [-3.48, 4.03, 31.88], [-0.46, 8.69, 31.92], [-0.56, 4.03, 31.88], [-0.51, 1.9, 31.9], [-3.54, 1.9, 31.9], [-2.02, 1.99, 30.46], [-11.12, 1.8, 30.46], [-11.11, 8.57, 30.45], [-2.02, 4.13, 30.37], [-2.02, 6.28, 30.38], [-11.11, 6.4, 30.4], [-0.59, 4.24, 28.86], [-0.42, 8.49, 28.96], [-3.45, 4.24, 28.86], [-3.62, 8.49, 28.96], [-3.53, 6.36, 28.92], [-0.5, 6.36, 28.92], [-11.05, 6.55, 27.53], [-2.02, 6.23, 27.48], [-2.02, 4.23, 27.44], [-11.09, 8.52, 27.63], [-11.11, 1.83, 39.19], [-8.07, 1.95, 39.19], [-9.62, 8.73, 37.82], [-9.56, 3.99, 37.83], [-6.53, 8.73, 37.83], [-6.59, 3.99, 37.82], [-6.56, 1.89, 37.82], [-9.59, 1.9, 37.82], [-8.07, 2.0, 36.35], [-11.1, 1.8, 36.35], [-11.11, 8.57, 36.4], [-8.08, 4.15, 36.4], [-8.08, 6.27, 36.34], [-11.11, 6.45, 36.35], [-6.62, 4.23, 34.89], [-6.52, 8.49, 34.9], [-9.55, 4.23, 34.9], [-9.65, 8.49, 34.89], [-9.6, 6.36, 34.9], [-6.57, 6.36, 34.9], [-11.12, 6.46, 33.45], [-8.08, 6.27, 33.45], [-8.08, 4.13, 33.4], [-5.05, 8.59, 33.4], [-5.05, 1.8, 33.35], [-8.08, 1.99, 33.35], [-9.65, 8.69, 31.92], [-9.55, 4.03, 31.89], [-6.52, 8.69, 31.92], [-6.62, 4.03, 31.9], [-6.56, 1.9, 31.9], [-9.6, 1.89, 31.9], [-8.08, 1.98, 30.47], [-5.05, 1.8, 30.46], [-5.05, 8.57, 30.45], [-8.08, 4.12, 30.39], [-8.08, 6.27, 30.38], [-5.05, 6.4, 30.41], [-6.63, 4.21, 28.9], [-6.49, 8.5, 28.98], [-9.53, 4.21, 28.9], [-9.67, 8.5, 28.99], [-9.57, 6.35, 28.93], [-6.58, 6.35, 28.93], [-5.11, 6.54, 27.54], [-8.08, 6.17, 27.44], [-8.08, 4.21, 27.52], [-5.07, 8.52, 27.63]], "relaxed_positions_A": [[-6.06, 0.53, 6.94], [-8.08, 6.78, 6.89], [-8.08, 2.26, 7.37], [-6.06, 4.17, 7.36], [-8.08, 2.36, 10.01], [-6.06, 8.65, 10.11], [-6.06, 4.27, 10.12], [-4.04, 6.1, 10.33], [-6.06, 4.21, 12.9], [-8.08, 1.61, 13.13], [-8.08, 6.07, 13.13], [-6.06, 7.93, 13.35], [-8.08, 6.04, 15.88], [-6.06, 3.44, 16.11], [-6.06, 7.9, 16.11], [-4.04, 0.84, 16.34], [-6.06, 7.87, 18.87], [-8.08, 5.27, 19.09], [-8.08, 0.8, 19.09], [-6.06, 2.67, 19.32], [-8.08, 0.77, 21.89], [-6.08, 7.1, 22.18], [-6.05, 2.62, 22.07], [-4.03, 4.51, 22.41], [-5.95, 2.53, 24.81], [-8.08, 0.2, 25.48], [-8.08, 4.1, 25.06], [-6.23, 6.18, 25.43], [-2.02, 0.53, 6.94], [-4.04, 6.78, 6.89], [-4.04, 2.26, 7.37], [-2.02, 4.17, 7.36], [-4.04, 2.36, 10.01], [-2.02, 8.65, 10.11], [-2.02, 4.27, 10.12], [-0.0, 6.1, 10.33], [-2.02, 4.21, 12.9], [-4.04, 1.61, 13.13], [-4.04, 6.07, 13.13], [-2.02, 7.93, 13.35], [-4.04, 6.04, 15.88], [-2.02, 3.44, 16.11], [-2.02, 7.9, 16.11], [0.0, 0.84, 16.34], [-2.02, 7.87, 18.87], [-4.04, 5.27, 19.09], [-4.04, 0.8, 19.09], [-2.02, 2.67, 19.32], [-4.04, 0.77, 21.81], [-2.02, 7.1, 22.0], [-2.02, 2.64, 22.03], [-0.01, 4.51, 22.41], [-2.02, 2.44, 24.71], [-4.05, 0.03, 24.97], [-3.9, 4.25, 25.16], [-2.02, 6.41, 25.11], [-10.1, 0.53, 6.94], [-12.12, 6.78, 6.89], [-0.0, 2.26, 7.37], [-10.1, 4.17, 7.36], [-12.12, 2.36, 10.01], [-10.1, 8.65, 10.11], [-10.1, 4.27, 10.12], [-8.08, 6.1, 10.33], [-10.1, 4.21, 12.9], [-12.12, 1.61, 13.13], [-12.12, 6.07, 13.13], [-10.1, 7.93, 13.35], [-12.12, 6.04, 15.88], [-10.1, 3.44, 16.11], [-10.1, 7.9, 16.11], [-8.08, 0.84, 16.34], [-10.1, 7.87, 18.87], [-12.12, 5.27, 19.09], [-12.12, 0.8, 19.09], [-10.1, 2.67, 19.32], [-0.0, 0.77, 21.81], [-10.08, 7.1, 22.18], [-10.12, 2.62, 22.07], [-8.08, 4.47, 22.32], [-10.21, 2.53, 24.81], [-12.11, 0.03, 24.97], [-0.13, 4.25, 25.16], [-9.93, 6.18, 25.43], [-5.04, 1.82, 39.22], [-2.01, 1.93, 39.22], [-3.55, 8.72, 37.86], [-3.49, 3.97, 37.87], [-0.46, 8.71, 37.87], [-0.52, 3.97, 37.86], [-0.49, 1.88, 37.85], [-3.52, 1.88, 37.85], [-2.01, 1.98, 36.39], [-5.04, 1.78, 36.39], [-5.04, 8.55, 36.44], [-2.01, 4.14, 36.44], [-2.01, 6.26, 36.38], [-5.05, 6.44, 36.38], [-0.55, 4.22, 34.93], [-0.45, 8.48, 34.93], [-3.48, 4.21, 34.93], [-3.58, 8.47, 34.93], [-3.53, 6.34, 34.93], [-0.5, 6.34, 34.93], [-5.05, 6.44, 33.49], [-2.02, 6.25, 33.49], [-2.02, 4.11, 33.43], [-11.11, 8.58, 33.44], [-11.11, 1.79, 33.38], [-2.02, 1.98, 33.38], [-3.59, 8.67, 31.95], [-3.47, 4.02, 31.91], [-0.45, 8.67, 31.95], [-0.57, 4.02, 31.91], [-0.5, 1.88, 31.94], [-3.53, 1.88, 31.94], [-2.02, 1.97, 30.49], [-11.11, 1.78, 30.5], [-11.11, 8.55, 30.46], [-2.02, 4.11, 30.38], [-2.02, 6.27, 30.38], [-11.11, 6.39, 30.4], [-0.59, 4.21, 28.85], [-0.42, 8.49, 28.95], [-3.44, 4.21, 28.85], [-3.62, 8.49, 28.95], [-3.53, 6.36, 28.93], [-0.51, 6.36, 28.93], [-11.05, 6.53, 27.53], [-2.02, 6.22, 27.47], [-2.02, 4.23, 27.41], [-11.08, 8.51, 27.64], [-11.1, 1.82, 39.22], [-8.07, 1.93, 39.22], [-9.62, 8.72, 37.86], [-9.55, 3.97, 37.87], [-6.52, 8.71, 37.87], [-6.59, 3.97, 37.86], [-6.55, 1.88, 37.85], [-9.58, 1.88, 37.85], [-8.07, 1.98, 36.39], [-11.1, 1.78, 36.39], [-11.1, 8.55, 36.44], [-8.07, 4.14, 36.44], [-8.08, 6.26, 36.38], [-11.11, 6.44, 36.38], [-6.61, 4.22, 34.93], [-6.51, 8.48, 34.93], [-9.54, 4.21, 34.93], [-9.64, 8.47, 34.93], [-9.59, 6.34, 34.93], [-6.56, 6.34, 34.93], [-11.11, 6.44, 33.49], [-8.08, 6.25, 33.49], [-8.08, 4.11, 33.43], [-5.05, 8.58, 33.44], [-5.05, 1.79, 33.38], [-8.08, 1.98, 33.38], [-9.65, 8.67, 31.95], [-9.53, 4.02, 31.92], [-6.51, 8.67, 31.95], [-6.63, 4.02, 31.91], [-6.56, 1.88, 31.94], [-9.6, 1.88, 31.94], [-8.08, 1.97, 30.5], [-5.05, 1.78, 30.5], [-5.05, 8.55, 30.46], [-8.08, 4.1, 30.39], [-8.08, 6.25, 30.39], [-5.05, 6.39, 30.4], [-6.64, 4.19, 28.87], [-6.49, 8.51, 28.98], [-9.52, 4.19, 28.87], [-9.67, 8.51, 28.98], [-9.58, 6.34, 28.93], [-6.58, 6.34, 28.93], [-5.11, 6.53, 27.53], [-8.08, 6.19, 27.45], [-8.08, 4.23, 27.49], [-5.08, 8.51, 27.64]], "largest_force_eV_per_A": 0.016}, "run_times": ["structure search with the learned potential PET-MAD and D3 (180 atoms): 297 s on 16 vCPUs (AMD EPYC).", "r²SCAN+rVV10 potentials and edges of a bulk crystal in our DFT code (4 atoms): 4 s on 16 vCPUs (AMD EPYC).", "HSE06 band edges of a bulk crystal in our DFT code (4 atoms): 16 s on 16 vCPUs (AMD EPYC).", "r²SCAN+rVV10 relaxation of a slab in our DFT code, 7 runs (84 to 180 atoms): 109 to 622 s each on 16 vCPUs (Intel Xeon).", "r²SCAN+rVV10 single point of a slab in our DFT code, 3 runs (180 atoms): 376 to 578 s each on 60 vCPUs (Intel Xeon).", "r²SCAN+rVV10 single point of a slab in our DFT code, 4 runs (84 to 96 atoms): 144 to 313 s each on 16 vCPUs (Intel Xeon)."]}